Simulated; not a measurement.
{"series": "Reactions of PtHCl(CO)2 in the gas: exchange at Pt–Cl", "what_changes": "the other molecule", "about": "These values are gathered from the members' own records, and the series may have further members that aren't given here. A pair of members is compared in the methods that have both. The methods disagree on it if two put it in opposite orders, each by more than any stated margin, and it's otherwise too close to tell if one is within that margin. Signs are counted likewise. A percentage is null where the mean size is within the margin. Agreement between methods doesn't show that they're right.", "quantities": [{"quantity": "the reaction's enthalpy at 298 K, in kJ/mol", "methods_and_checks": ["Single points in def2-TZVPD in PySCF, on ωB97X-D3(BJ) structures (or in a few cases ωB97X-V's) that the learned potential OrbMol-v2 proposed, with harmonic thermal terms. Each is one reaction of free molecules in the gas, which was listed by rule, and the pair may react faster in another way. Against measurements on small molecules, ωB97M-V missed three of our five marks. Its reaction enthalpies are off by 7 kJ/mol on average (8%) in 27 cases with no transition metal, which passed, and by 20 (24%) in 14 with one, which missed. Its 16 rates of abstraction are off threefold on average, which passed. Its 12 other rates are off twentyfold, and their changes between like cases by 106%, which missed. The worst are its only two of transition metals: Ti(NMe2)4 with NH3 is ten million times too slow, for no known reason, and Fe(CO)4 with H2, which changes spin, 20,000 times too fast. Its 20 activation energies are off by 7 kJ/mol (42%), which missed. In that order CCSD(T), which lacks that Ti case, is off by 6%, 16%, elevenfold, eightfold and 21%. Four more cases have no calculated rate. Nearly all the rates are of silanes and germanes, and none is of Mo, W, Ru, Rh or Ir, nor of an exchange between centres, a silylation, an addition to an oxo or a transfer of O."], "members": [{"member": "PtHCl(CO)2 + AlH3 → PtH2(CO)2 + AlH2Cl", "ωB97M-V": -121.4, "PW6B95-D3(BJ)": -117.7, "PBE0-D3(BJ)": -119.5, "r²SCAN-D4": -122.1}, {"member": "PtHCl(CO)2 + BH3 → PtH2(CO)2 + BH2Cl", "ωB97M-V": -57.2, "PW6B95-D3(BJ)": -56.0, "PBE0-D3(BJ)": -59.3, "r²SCAN-D4": -58.1}, {"member": "PtHCl(CO)2 + H2 → PtH2(CO)2 + HCl", "ωB97M-V": 29.4, "PW6B95-D3(BJ)": 35.7, "PBE0-D3(BJ)": 30.0, "r²SCAN-D4": 36.9}, {"member": "PtHCl(CO)2 + SiH4 → PtH2(CO)2 + SiH3Cl", "ωB97M-V": -45.1, "PW6B95-D3(BJ)": -40.4, "PBE0-D3(BJ)": -43.1, "r²SCAN-D4": -42.0}], "agreement": {"margin": 4.0, "all methods": {"on_each_member's_sign": {"agree": 4, "disagree": 0}, "on_each_pair's_order": {"agree": 6, "disagree": 0}}, "PW6B95-D3(BJ) against ωB97M-V": {"on_each_member's_sign": {"agree": 4, "disagree": 0}, "on_each_pair's_order": {"agree": 6, "disagree": 0}, "mean_difference": 3.98, "mean_absolute_difference_as_percent_of_the_mean_size": 6.3, "mean_absolute_difference_in_changes_between_members_as_percent_of_their_mean_size": 3.5}, "PBE0-D3(BJ) against ωB97M-V": {"on_each_member's_sign": {"agree": 4, "disagree": 0}, "on_each_pair's_order": {"agree": 6, "disagree": 0}, "mean_difference": 0.6, "mean_absolute_difference_as_percent_of_the_mean_size": 2.6, "mean_absolute_difference_in_changes_between_members_as_percent_of_their_mean_size": 2.9}, "r²SCAN-D4 against ωB97M-V": {"on_each_member's_sign": {"agree": 4, "disagree": 0}, "on_each_pair's_order": {"agree": 6, "disagree": 0}, "mean_difference": 2.25, "mean_absolute_difference_as_percent_of_the_mean_size": 4.8, "mean_absolute_difference_in_changes_between_members_as_percent_of_their_mean_size": 6.2}}}, {"quantity": "the enthalpy of the fastest path's highest saddle over the free reactants at 298 K, in kJ/mol", "methods_and_checks": ["Single points in def2-TZVPD in PySCF, on ωB97X-D3(BJ) structures (or in a few cases ωB97X-V's) that the learned potential OrbMol-v2 proposed, with harmonic thermal terms. Each is one reaction of free molecules in the gas, which was listed by rule, and the pair may react faster in another way. Against measurements on small molecules, ωB97M-V missed three of our five marks. Its reaction enthalpies are off by 7 kJ/mol on average (8%) in 27 cases with no transition metal, which passed, and by 20 (24%) in 14 with one, which missed. Its 16 rates of abstraction are off threefold on average, which passed. Its 12 other rates are off twentyfold, and their changes between like cases by 106%, which missed. The worst are its only two of transition metals: Ti(NMe2)4 with NH3 is ten million times too slow, for no known reason, and Fe(CO)4 with H2, which changes spin, 20,000 times too fast. Its 20 activation energies are off by 7 kJ/mol (42%), which missed. In that order CCSD(T), which lacks that Ti case, is off by 6%, 16%, elevenfold, eightfold and 21%. Four more cases have no calculated rate. Nearly all the rates are of silanes and germanes, and none is of Mo, W, Ru, Rh or Ir, nor of an exchange between centres, a silylation, an addition to an oxo or a transfer of O."], "members": [{"member": "PtHCl(CO)2 + H2 → PtH2(CO)2 + HCl", "ωB97M-V": 126.8, "PW6B95-D3(BJ)": 127.3, "PBE0-D3(BJ)": 113.9, "r²SCAN-D4": 113.5}, {"member": "PtHCl(CO)2 + SiH4 → PtH2(CO)2 + SiH3Cl", "ωB97M-V": 67.2, "PW6B95-D3(BJ)": 71.2, "PBE0-D3(BJ)": 74.4, "r²SCAN-D4": 76.3}], "agreement": {"margin": 4.0, "all methods": {"on_each_member's_sign": {"agree": 2, "disagree": 0}, "on_each_pair's_order": {"agree": 1, "disagree": 0}}, "PW6B95-D3(BJ) against ωB97M-V": {"on_each_member's_sign": {"agree": 2, "disagree": 0}, "on_each_pair's_order": {"agree": 1, "disagree": 0}, "mean_difference": 2.25, "mean_absolute_difference_as_percent_of_the_mean_size": 2.3, "mean_absolute_difference_in_changes_between_members_as_percent_of_their_mean_size": 5.9}, "PBE0-D3(BJ) against ωB97M-V": {"on_each_member's_sign": {"agree": 2, "disagree": 0}, "on_each_pair's_order": {"agree": 1, "disagree": 0}, "mean_difference": -2.85, "mean_absolute_difference_as_percent_of_the_mean_size": 10.4, "mean_absolute_difference_in_changes_between_members_as_percent_of_their_mean_size": 33.7}, "r²SCAN-D4 against ωB97M-V": {"on_each_member's_sign": {"agree": 2, "disagree": 0}, "on_each_pair's_order": {"agree": 1, "disagree": 0}, "mean_difference": -2.1, "mean_absolute_difference_as_percent_of_the_mean_size": 11.5, "mean_absolute_difference_in_changes_between_members_as_percent_of_their_mean_size": 37.6}}}]}